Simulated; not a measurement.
{"formula": "Bi3AlMo2O12", "space_group": "C2/c", "property": "effective masses", "method": {"name": "r²SCAN without spin–orbit coupling or phonons, as the bare bands' conductivity masses, averaged over each edge's carriers at 300 K", "program": "The DFT code and BoltzTraP2 26.3.1"}, "notes": ["A carrier's mass is the harmonic mean over directions.", "The distance to the next band is the least at one k-point, among the states within 0.1 eV of the edge.", "Spin–orbit coupling on its heavy atoms can change the masses markedly.", "Coordinates of k are in the reciprocal axes of the conventional cell.", "The remaining notes are on the crystal's structure and ground state.", "With spin–orbit coupling a gap in r²SCAN is usually too narrow, so it needn't be nearer the real one than the gap without."], "caution": "Some of these results are doubtful; see the notes after them.", "values": {"electron_mass_mₑ": 4.7, "electron_masses_by_direction_mₑ": {"at 6° from c": 2.4, "at 6° from the normal to the bc plane": 6.3, "along b": 19}, "electron_density_of_states_mass_mₑ": 8.6, "effective_density_of_conduction_states_at_300_K_per_cm3": 6.3e+20, "conduction_bottom_at": "near k = (0.33, 0, −0.43)", "distance_to_the_next_conduction_band_eV": 0.0, "hole_mass_mₑ": 2.6, "hole_masses_by_direction_mₑ": {"at 5° from c": 1.4, "at 5° from the normal to the bc plane": 3.0, "along b": 7.0}, "hole_density_of_states_mass_mₑ": 4.7, "effective_density_of_valence_states_at_300_K_per_cm3": 2.6e+20, "valence_top_at": "near k = (1.33, 0, −0.38)", "distance_to_the_next_valence_band_eV": 0.0}, "structure": {"cell": {"a": 16.849, "b": 11.672, "c": 5.211, "beta": 107.73}, "sites": [["Bi", "4e", 0, 0.1527, 0.25], ["Bi", "8f", 0.1467, 0.3887, 0.3993], ["Al", "4e", 0, 0.6252, 0.25], ["Mo", "8f", 0.1702, 0.1278, 0.9278], ["O", "8f", 0.0461, 0.2965, 0.535], ["O", "8f", 0.0833, 0.4524, 0.9801], ["O", "8f", 0.0926, 0.0471, 0.6964], ["O", "8f", 0.1169, 0.2072, 0.1269], ["O", "8f", 0.2173, 0.2132, 0.7387], ["O", "8f", 0.2493, 0.0413, 0.1463]], "relaxed_in": "r²SCAN", "starting_structure": "a guess, made by putting other elements into another crystal's structure, and relaxing or resizing it with learned potentials"}, "ground_state": {"method": "r²SCAN", "program": "dft", "energy_above_hull_meV_per_atom": 1, "magnetic_order": "none"}, "notes_on_the_results": {"notes": ["The remaining notes are on the crystal's structure and ground state.", "The ground state's band edges weren't searched for again with spin–orbit coupling, so its gap with that may be too wide.", "Without spin–orbit coupling, a wide gap in r²SCAN of an oxide of Bi is typically within about 10% of the measured edge of absorption."], "on_the_method": {"known_error": "We have no test on bands as narrow as its electrons', whose masses depend strongly on the functional, and whose real carriers often hop as small polarons, while in our tests the holes' masses of nine semiconductors were 13% off HSE06's."}}, "run_times": {"this_property": ["r²SCAN single point with band energies, 6 runs (36 atoms, 24 k-points): from 19 s (bands at 37 k-points) to 85 s (bands at 320 k-points) on 16 vCPUs (AMD EPYC), summing to 5.9 min.", "r²SCAN single point with band energies (36 atoms, 24 k-points, bands at 2 k-points): 22 s on 4 vCPUs (AMD EPYC).", "BoltzTraP2, band interpolation and Boltzmann transport (36 atoms, 8 bands, 789 irreducible k-points): 18 s on 4 vCPUs (AMD EPYC).", "Together these used 97 vCPU-minutes."]}}